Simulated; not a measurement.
{"material": "R-3 La₄Ti₃O₁₂(0001) on P6₃/mmc MoS₂(0001)", "family": "junctions of semiconductors and insulators", "design": {"substrate": "MoS2", "film": "La4Ti3O12", "fit": 1}, "method": "One abrupt interface between two stoichiometric slabs in vacuum, at 0 K, with the film strained to the substrate. Indices are on the axes of each space group's standard setting. Each crystal was relaxed beforehand in r²SCAN+rVV10 in VASP. The learned potential PET-MAD ranked its faces and endings, and with D3 chose the arrangement, and but for magnetic metals and some other magnets set the film's thinning and inner displacements and each slab's far face, which DFT holds as they are. r²SCAN+rVV10 in our DFT code (PAW, 480 eV, dipole correction) relaxed up to 6 Å on each side of the interface, and the same atoms of each slab alone, for up to three pairs of endings. The values are those of the pair with the highest work of separation less the cost of its two cuts, which is the potential's less what the bare slabs gain in DFT. Band edges are those of the unstrained bulk crystals in HSE06, plus any spin–orbit shift from r²SCAN in VASP, lined up by the atoms' potentials in each slab's middle, and followed to the interface along any field there.", "check_against_measurements": {"summary": "The valence offsets were compared with published measurements on 103 pairs, whatever face was measured, and the conduction offsets on 40, many of them derived from measured gaps. They were 0.91 and 0.93 eV off (root mean square). Half of the valence offsets were within 0.38 eV, but 19 missed by over 1 eV, and the worst by 3.9 eV. Sorted afterwards, those with a face that is said to be made neutral by a partly filled plane, or with a warning of a field, did no better than predicting no change, and those with a gap of over 6 eV were about 1.2 eV off. The work and the dipole are unchecked. About a fifth of the library was added after this comparison: most of its magnets, ordered alloys and semimetals, every crystal of over 24 atoms, and those with Pr, Nd or a noble gas.", "properties": {"valence offset": {"bar": "missed, with a mean error in a change of 0.92 eV, against a bar of 0.35 and 1.76 for predicting no change", "least_change_taken_as_resolved": "0.95 eV"}, "conduction offset": {"bar": "missed, with a mean error in a change of 0.70 eV, against a bar of 0.35 and 1.42 for predicting no change", "least_change_taken_as_resolved": "0.95 eV"}}}, "known_limit": "Our DFT code often warns that a k-mesh, which is shifted off Γ, lacks the crystal's symmetry. For 107 bulk crystals with that warning, the HSE06 gaps were within 0.1 eV of VASP's. Its effect on the slabs is untested.", "warnings": ["Nothing tests how far the two crystals would react in time, or whether this interface could be grown. Other faces, endings or oxygen contents can give very different values."], "substrate": {"formula": "MoS2", "space_group": "P6_3/mmc", "lattice_lengths_A": [3.175, 3.175, 12.402], "face": "(0001)", "cells_in_the_ending": 1, "outer_planes_before_relaxing": "S, Mo at 1.6 Å", "on_the_relaxed_bare_face": "each element's outermost atom lies at a depth of 0.0 Å for S and 1.6 Å for Mo", "hse06_gap_eV": 1.45, "r2scan_rvv10_gap_without_spin_orbit_coupling_eV": 1.01, "spin_orbit_coupling_included": true, "bare_ionisation_energy_eV": 5.73, "bare_electron_affinity_eV": 4.29}, "film": {"formula": "La4Ti3O12", "space_group": "R-3", "lattice_lengths_A": [5.55, 5.55, 26.082], "face": "(0001)", "cells_in_the_ending": 1, "outer_planes_before_relaxing": "La, O₃ at 0.3 Å, Ti at 1.1 Å, LaO₃ at 2.4 Å", "on_the_relaxed_bare_face": "each element's outermost atom lies at a depth of 0.0 Å for La, 0.0 Å for O and 0.8 Å for Ti", "note": "The lattice lengths are the unstrained crystal's, and the bare levels the strained film's.", "hse06_gap_eV": 4.5, "r2scan_rvv10_gap_without_spin_orbit_coupling_eV": 3.38, "spin_orbit_coupling_included": true, "bare_ionisation_energy_eV": 6.05, "bare_electron_affinity_eV": 1.55}, "fit": "1 cell of La₄Ti₃O₁₂(0001) on 3 of MoS₂(0001), with [1-210] along [1-100], in 26.2 Å² and 93 atoms; the film is strained by −0.9% and −0.9% in the plane and +0.8% along its normal", "values": {"valence_offset_eV": -0.66, "conduction_offset_eV": 2.38, "work_of_separation_J_per_m2": 0.5, "shortest_distance_across_A": 3.18, "interface_dipole_eV": -0.35, "alignment": "straddling (type I), with the lower conduction edge in MoS₂ and the higher valence edge in MoS₂"}, "standard_errors": {}, "definitions": {"valence_offset_eV": "The film's valence edge less the substrate's.", "conduction_offset_eV": "The film's conduction edge less the substrate's.", "work_of_separation_J_per_m2": "The energy to part the interface into two relaxed slabs, with the film still strained.", "shortest_distance_across_A": "The shortest distance between an atom of the substrate and one of the film.", "interface_dipole_eV": "How far joining raises the film's levels against the substrate's, from where a common vacuum level puts them."}, "search": ["the learned potential PET-MAD, with D3's dispersion, relaxed 32 placings, and has a work of separation of 0.78 J/m² for this one", "MoS₂ ends, before relaxing and in one cell of its face, in S, Mo at 1.6 Å", "La₄Ti₃O₁₂ ends, before relaxing and in one cell of its face, in La, O₃ at 0.3 Å, Ti at 1.1 Å, LaO₃ at 2.4 Å"], "other_endings": [], "bonding": "shortest distance across 3.18 Å (O–S, the film's atom first); contacts within 1.17 times their covalent radii and 0.7 Å of both atoms' shortest: La–S 11.5 per nm² at 3.35–3.40 Å", "structure": {"cell_A": [[0.0, 5.499, 0.0], [-4.762, -2.749, 0.0], [0.0, 0.0, 64.0]], "symbols": "S Mo S S Mo S S Mo S S Mo S S Mo S S Mo S S Mo S S Mo S S Mo S S Mo S S Mo S S Mo S La O O O Ti La O O O Ti O O O La Ti O O O La La O O O Ti La O O O Ti O O O La Ti O O O La La O O O Ti La O O O Ti O O O La Ti O O O La", "substrate_atoms": 36, "positions_from_the_learned_potential_A": [[-1.59, 0.92, 7.7], [-3.18, 1.83, 9.26], [-1.59, 0.92, 10.81], [-3.17, 1.83, 13.86], [-1.59, 0.92, 15.42], [-3.17, 1.83, 16.97], [-1.59, 0.92, 20.06], [-3.17, 1.83, 21.62], [-1.59, 0.92, 23.18], [-3.17, 1.84, 26.18], [-1.59, 0.92, 27.73], [-3.17, 1.84, 29.29], [-3.18, -1.83, 7.7], [-0.0, 1.83, 9.26], [-3.18, -1.83, 10.81], [-0.0, 1.83, 13.86], [-3.17, -1.83, 15.42], [-0.0, 1.83, 16.97], [-3.17, -1.83, 20.06], [-0.0, 1.83, 21.62], [-3.17, -1.83, 23.18], [-4.76, -0.91, 26.17], [-3.17, -1.83, 27.73], [-0.0, 1.84, 29.28], [-0.0, 3.67, 7.7], [-1.59, -0.92, 9.26], [-0.0, 3.67, 10.81], [-1.59, 4.58, 13.86], [-0.0, 3.67, 15.42], [-1.59, 4.58, 16.97], [-0.0, 3.67, 20.06], [-1.59, 4.58, 21.62], [-0.0, 3.67, 23.18], [-1.58, -0.91, 26.18], [-4.76, 0.92, 27.73], [-1.58, -0.91, 29.28], [-4.73, -2.64, 56.3], [-1.97, -1.05, 56.25], [-2.72, 1.69, 56.25], [-4.72, -0.33, 56.25], [-3.14, 0.11, 55.46], [-1.55, 2.85, 54.32], [-4.23, 1.33, 54.12], [-3.65, -1.46, 54.12], [-1.52, 0.44, 54.13], [-4.72, -2.65, 52.99], [-0.48, 1.63, 51.92], [-1.03, 4.38, 51.93], [-3.14, 2.53, 51.93], [-3.13, 0.1, 51.82], [-1.55, 2.85, 50.63], [-2.66, -1.41, 49.81], [-2.06, 1.27, 49.81], [-4.68, 0.45, 49.8], [-4.72, -2.65, 49.5], [-3.13, 0.1, 47.79], [-0.43, 1.61, 47.49], [-1.03, 4.43, 47.49], [-3.18, 2.51, 47.49], [-1.55, 2.85, 46.66], [-4.72, -2.65, 45.47], [-2.6, -1.42, 45.35], [-2.08, 1.33, 45.35], [-4.72, 0.4, 45.35], [-3.13, 0.1, 44.26], [-3.66, 1.63, 43.17], [-4.19, -1.12, 43.17], [-1.54, -0.2, 43.18], [-1.55, 2.85, 43.06], [-4.72, -2.65, 41.87], [-1.07, 1.34, 41.04], [-0.48, 4.02, 41.04], [-3.09, 3.2, 41.04], [-3.13, 0.1, 40.74], [-1.55, 2.85, 39.02], [-3.61, 1.61, 38.72], [-4.2, -1.06, 38.72], [-1.59, -0.24, 38.72], [-4.72, -2.65, 37.89], [-3.14, 0.1, 36.7], [-1.04, 1.34, 36.64], [-0.48, 4.07, 36.62], [-3.14, 3.17, 36.61], [-1.55, 2.85, 35.53], [-2.03, -1.12, 34.43], [-2.63, 1.65, 34.44], [-4.72, -0.25, 34.46], [-4.72, -2.65, 34.2], [-3.13, 0.1, 33.1], [-4.32, 1.24, 32.31], [-3.54, -1.5, 32.3], [-1.56, 0.55, 32.3], [-1.55, 2.85, 32.09]], "relaxed_positions_A": [[-1.59, 0.92, 7.7], [-3.18, 1.83, 9.26], [-1.59, 0.92, 10.81], [-3.17, 1.83, 13.86], [-1.59, 0.92, 15.42], [-3.17, 1.83, 16.97], [-1.59, 0.92, 20.06], [-3.17, 1.83, 21.62], [-1.59, 0.92, 23.18], [-3.16, 1.86, 26.27], [-1.58, 0.94, 27.82], [-3.16, 1.86, 29.38], [-3.18, -1.83, 7.7], [-0.0, 1.83, 9.26], [-3.18, -1.83, 10.81], [0.0, 1.83, 13.86], [-3.17, -1.83, 15.42], [0.0, 1.83, 16.97], [-3.17, -1.83, 20.06], [0.0, 1.83, 21.62], [-3.17, -1.83, 23.18], [-4.75, -0.89, 26.27], [-3.16, -1.8, 27.82], [0.01, 1.86, 29.38], [-0.0, 3.67, 7.7], [-1.59, -0.92, 9.26], [-0.0, 3.67, 10.81], [-1.59, 4.58, 13.86], [0.0, 3.67, 15.42], [-1.59, 4.58, 16.97], [0.0, 3.67, 20.06], [-1.59, 4.58, 21.62], [0.0, 3.67, 23.18], [-1.58, -0.89, 26.27], [-4.75, 0.94, 27.82], [-1.58, -0.89, 29.38], [-4.74, -2.66, 56.31], [-1.98, -1.07, 56.27], [-2.72, 1.68, 56.27], [-4.73, -0.35, 56.27], [-3.14, 0.09, 55.48], [-1.56, 2.84, 54.34], [-4.24, 1.31, 54.14], [-3.66, -1.48, 54.14], [-1.52, 0.42, 54.14], [-4.73, -2.67, 53.0], [-0.49, 1.61, 51.94], [-1.03, 4.37, 51.94], [-3.15, 2.52, 51.94], [-3.14, 0.09, 51.84], [-1.55, 2.83, 50.65], [-2.67, -1.43, 49.82], [-2.07, 1.25, 49.82], [-4.69, 0.43, 49.82], [-4.73, -2.66, 49.52], [-3.14, 0.09, 47.81], [-0.44, 1.59, 47.5], [-1.04, 4.42, 47.5], [-3.18, 2.49, 47.5], [-1.55, 2.83, 46.67], [-4.73, -2.66, 45.48], [-2.61, -1.44, 45.37], [-2.09, 1.31, 45.37], [-4.73, 0.39, 45.36], [-3.14, 0.08, 44.28], [-3.67, 1.61, 43.19], [-4.2, -1.14, 43.19], [-1.55, -0.22, 43.19], [-1.55, 2.83, 43.07], [-4.73, -2.66, 41.88], [-1.08, 1.32, 41.05], [-0.48, 4.0, 41.05], [-3.1, 3.18, 41.05], [-3.14, 0.09, 40.75], [-1.55, 2.83, 39.04], [-3.62, 1.59, 38.73], [-4.21, -1.08, 38.73], [-1.6, -0.26, 38.74], [-4.73, -2.66, 37.91], [-3.14, 0.08, 36.71], [-1.03, 1.31, 36.61], [-0.5, 4.05, 36.61], [-3.14, 3.14, 36.6], [-1.55, 2.83, 35.55], [-2.05, -1.15, 34.42], [-2.62, 1.64, 34.42], [-4.75, -0.24, 34.42], [-4.73, -2.67, 34.23], [-3.14, 0.08, 33.08], [-4.31, 1.24, 32.28], [-3.56, -1.5, 32.28], [-1.56, 0.51, 32.27], [-1.56, 2.83, 32.22]], "largest_force_eV_per_A": 0.013}, "run_times": ["structure search with the learned potential PET-MAD and D3 (93 atoms): 152 s on 16 vCPUs (AMD EPYC).", "r²SCAN+rVV10 potentials and edges of a bulk crystal in our DFT code, 2 runs (6 to 19 atoms): 5 to 8 s each on 16 vCPUs (AMD EPYC, Intel Xeon).", "HSE06 band edges of a bulk crystal in our DFT code (6 atoms): 6 s on 16 vCPUs (AMD EPYC).", "HSE06 band edges of a bulk crystal in our DFT code (19 atoms): 15 s on 60 vCPUs (AMD EPYC).", "r²SCAN+rVV10 relaxation of a slab in our DFT code, 3 runs (36 to 93 atoms): 21 to 785 s each on 16 vCPUs (AMD EPYC).", "r²SCAN+rVV10 single point of a slab in our DFT code, 3 runs (36 to 93 atoms): 27 to 245 s each on 16 vCPUs (AMD EPYC, Intel Xeon)."]}